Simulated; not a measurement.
{"series": "Wet etching by F⁻ with NH₄⁺, with 3 further water molecules: Si–GeH₃, with H or GeH₃ on the centre", "what_changes": "the number of GeH₃ groups on the centre", "about": "These values are gathered from the members' own records, and the series may have further members that aren't given here. A pair of members is compared in the methods that have both. The methods disagree on it if two put it in opposite orders, each by more than any stated margin, and it's otherwise too close to tell if one is within that margin. Signs are counted likewise. A percentage is null where the mean size is within the margin. Agreement between methods doesn't show that they're right.", "quantities": [{"quantity": "the free-energy barrier at 25 °C, in kJ/mol, as the largest rise from the separate reactants, their complex or an intermediate", "methods_and_checks": ["Each cluster is a free molecule, whose name gives the bond that breaks after a dash, or as atoms 1 and 2 of its SMILES, and one step's rate isn't a film's etch rate. The functionals' values are def2-TZVPD single points by PySCF 2.15.1, in SMD water unless another continuum is named, on B3LYP-D4's structures, which a learned potential proposed, and with B3LYP-D4's vibrations. Any CCSD(T) is Psi4 1.11's DLPNO, with MP2's correction to the basis limit and ωB97M-V's solvation. The separate reactants are the cluster alone, and the etchant with its waters, each at 1 mol/L but for water, which is pure. Every method's barrier is along the path whose top is the lowest found by ωB97M-V, though it may start from a minimum beside that path, and every method's highest free energy is on that same path, which needn't be the lowest by the other methods. These calculations missed their check against measurements. ωB97M-V's barriers are 13 kJ/mol (17%) off on average for molecules in water, and order 49 of 53 clearly different pairs rightly, but its differences are about as far off as the measured ones are large. Against films' etch rates it's 27 kJ/mol (30%) off for Si, Ge and their compounds, and 44 (54%) too low for metals' oxides. It orders only 24 of 35 clear pairs of films rightly, and wrongly makes nitride faster than silica in dilute HF, and Ge slower than Si in H₂O₂.", "The etchant's parts start together, and the cost of bringing them together from a dilute bath is left out."], "members": [{"member": "SiH₃–GeH₃", "note": "Associative. Its zero leaves out the coming together of F⁻ and NH₄⁺ from a dilute bath, whose free energy is −6 kJ/mol by ωB97M-V at 1 mol/L, from three waters round each.", "ωB97M-V": 85.6, "PBE0-D3(BJ)": 89.6, "r²SCAN-D4": 85.0, "LC-ωPBE-D3(BJ)": 104.8, "CCSD(T)": 97.3, "ωB97M-V in C-PCM": 72.1}, {"member": "SiH₂(GeH₃)–GeH₃", "note": "Associative. Its zero leaves out the coming together of F⁻ and NH₄⁺ from a dilute bath, whose free energy is −6 kJ/mol by ωB97M-V at 1 mol/L, from three waters round each.", "ωB97M-V": 98.0, "PBE0-D3(BJ)": 105.3, "r²SCAN-D4": 94.2, "LC-ωPBE-D3(BJ)": 114.9, "ωB97M-V in C-PCM": 85.2}, {"member": "SiH(GeH₃)₂–GeH₃", "note": "Associative. Its zero leaves out the coming together of F⁻ and NH₄⁺ from a dilute bath, whose free energy is −6 kJ/mol by ωB97M-V at 1 mol/L, from three waters round each.", "ωB97M-V": 105.1, "PBE0-D3(BJ)": 113.4, "r²SCAN-D4": 104.9, "LC-ωPBE-D3(BJ)": 122.9, "ωB97M-V in C-PCM": 95.0}, {"member": "Si(GeH₃)₃–GeH₃", "note": "Associative. Its zero leaves out the coming together of F⁻ and NH₄⁺ from a dilute bath, whose free energy is −6 kJ/mol by ωB97M-V at 1 mol/L, from three waters round each.", "ωB97M-V": 132.5, "PBE0-D3(BJ)": 139.7, "r²SCAN-D4": 125.5, "LC-ωPBE-D3(BJ)": 151.0, "ωB97M-V in C-PCM": 121.4}], "agreement": {"margin": 4.0, "all methods": {"on_each_member's_sign": {"agree": 4, "disagree": 0}, "on_each_pair's_order": {"agree": 6, "disagree": 0}}, "PBE0-D3(BJ) against ωB97M-V": {"on_each_member's_sign": {"agree": 4, "disagree": 0}, "on_each_pair's_order": {"agree": 6, "disagree": 0}, "mean_difference": 6.7, "mean_absolute_difference_as_percent_of_the_mean_size": 6.4, "mean_absolute_difference_in_changes_between_members_as_percent_of_their_mean_size": 8.8}, "r²SCAN-D4 against ωB97M-V": {"on_each_member's_sign": {"agree": 4, "disagree": 0}, "on_each_pair's_order": {"agree": 6, "disagree": 0}, "mean_difference": -2.9, "mean_absolute_difference_as_percent_of_the_mean_size": 2.8, "mean_absolute_difference_in_changes_between_members_as_percent_of_their_mean_size": 16.0}, "LC-ωPBE-D3(BJ) against ωB97M-V": {"on_each_member's_sign": {"agree": 4, "disagree": 0}, "on_each_pair's_order": {"agree": 6, "disagree": 0}, "mean_difference": 18.1, "mean_absolute_difference_as_percent_of_the_mean_size": 17.2, "mean_absolute_difference_in_changes_between_members_as_percent_of_their_mean_size": 5.1}, "ωB97M-V in C-PCM against ωB97M-V": {"on_each_member's_sign": {"agree": 4, "disagree": 0}, "on_each_pair's_order": {"agree": 6, "disagree": 0}, "mean_difference": -11.9, "mean_absolute_difference_as_percent_of_the_mean_size": 11.3, "mean_absolute_difference_in_changes_between_members_as_percent_of_their_mean_size": 8.1}}}, {"quantity": "the path's highest free energy above the separate reactants at 25 °C, in kJ/mol", "methods_and_checks": ["Each cluster is a free molecule, whose name gives the bond that breaks after a dash, or as atoms 1 and 2 of its SMILES, and one step's rate isn't a film's etch rate. The functionals' values are def2-TZVPD single points by PySCF 2.15.1, in SMD water unless another continuum is named, on B3LYP-D4's structures, which a learned potential proposed, and with B3LYP-D4's vibrations. Any CCSD(T) is Psi4 1.11's DLPNO, with MP2's correction to the basis limit and ωB97M-V's solvation. The separate reactants are the cluster alone, and the etchant with its waters, each at 1 mol/L but for water, which is pure. Every method's barrier is along the path whose top is the lowest found by ωB97M-V, though it may start from a minimum beside that path, and every method's highest free energy is on that same path, which needn't be the lowest by the other methods. These calculations missed their check against measurements. ωB97M-V's barriers are 13 kJ/mol (17%) off on average for molecules in water, and order 49 of 53 clearly different pairs rightly, but its differences are about as far off as the measured ones are large. Against films' etch rates it's 27 kJ/mol (30%) off for Si, Ge and their compounds, and 44 (54%) too low for metals' oxides. It orders only 24 of 35 clear pairs of films rightly, and wrongly makes nitride faster than silica in dilute HF, and Ge slower than Si in H₂O₂.", "The etchant's parts start together, and the cost of bringing them together from a dilute bath is left out."], "members": [{"member": "SiH₃–GeH₃", "ωB97M-V": 85.6, "PBE0-D3(BJ)": 89.6, "r²SCAN-D4": 85.0, "LC-ωPBE-D3(BJ)": 104.8, "CCSD(T)": 97.3, "ωB97M-V in C-PCM": 72.1}, {"member": "SiH₂(GeH₃)–GeH₃", "ωB97M-V": 98.0, "PBE0-D3(BJ)": 105.3, "r²SCAN-D4": 94.2, "LC-ωPBE-D3(BJ)": 114.9, "ωB97M-V in C-PCM": 85.2}, {"member": "SiH(GeH₃)₂–GeH₃", "ωB97M-V": 105.1, "PBE0-D3(BJ)": 113.4, "r²SCAN-D4": 104.9, "LC-ωPBE-D3(BJ)": 122.9, "ωB97M-V in C-PCM": 95.0}, {"member": "Si(GeH₃)₃–GeH₃", "ωB97M-V": 132.5, "PBE0-D3(BJ)": 139.7, "r²SCAN-D4": 125.5, "LC-ωPBE-D3(BJ)": 151.0, "ωB97M-V in C-PCM": 121.4}], "agreement": {"margin": 4.0, "all methods": {"on_each_member's_sign": {"agree": 4, "disagree": 0}, "on_each_pair's_order": {"agree": 6, "disagree": 0}}, "PBE0-D3(BJ) against ωB97M-V": {"on_each_member's_sign": {"agree": 4, "disagree": 0}, "on_each_pair's_order": {"agree": 6, "disagree": 0}, "mean_difference": 6.7, "mean_absolute_difference_as_percent_of_the_mean_size": 6.4, "mean_absolute_difference_in_changes_between_members_as_percent_of_their_mean_size": 8.8}, "r²SCAN-D4 against ωB97M-V": {"on_each_member's_sign": {"agree": 4, "disagree": 0}, "on_each_pair's_order": {"agree": 6, "disagree": 0}, "mean_difference": -2.9, "mean_absolute_difference_as_percent_of_the_mean_size": 2.8, "mean_absolute_difference_in_changes_between_members_as_percent_of_their_mean_size": 16.0}, "LC-ωPBE-D3(BJ) against ωB97M-V": {"on_each_member's_sign": {"agree": 4, "disagree": 0}, "on_each_pair's_order": {"agree": 6, "disagree": 0}, "mean_difference": 18.1, "mean_absolute_difference_as_percent_of_the_mean_size": 17.2, "mean_absolute_difference_in_changes_between_members_as_percent_of_their_mean_size": 5.1}, "ωB97M-V in C-PCM against ωB97M-V": {"on_each_member's_sign": {"agree": 4, "disagree": 0}, "on_each_pair's_order": {"agree": 6, "disagree": 0}, "mean_difference": -11.9, "mean_absolute_difference_as_percent_of_the_mean_size": 11.3, "mean_absolute_difference_in_changes_between_members_as_percent_of_their_mean_size": 8.1}}}]}